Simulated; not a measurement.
{"property": "energy of a planar fault", "host": "Re", "host_structure": "hcp", "fault": "coherent twin boundary on (1 0 -1 2)", "series": ["The coherent twin boundary on (1 0 -1 2) in hcp crystals", "Planar faults in hcp Re"], "definition": "The energy is the excess over the perfect crystal, for each unit of the fault's area. The crystal is mirrored across the boundary.", "method": "r²SCAN, with plane waves and PAW, in a periodic cell of 44 atoms with no vacuum, and two boundaries in its 36 Å. The learned potential PET-MAD relaxed 36 shaken starts, of which 32 covered the two sides' translations, and 4 in cells doubled in the plane. r²SCAN relaxed the ideal structure, the potential's lowest and a shake of the best, with the atoms and the cell's third vector free. No atom was added or removed. The plane waves faded out smoothly about a cutoff of 420 eV, with Gaussian smearing of 0.2 eV, and energies are taken to zero width. It was relaxed on 15×6×1 k-points, and its energy is on 29×13×3. The DFT code's search for lower electronic states ran on each final structure, on the coarser mesh, and included magnetic ones. PBEsol, RPBE and LDA repeated it as single points on r²SCAN's structures, at 330, 330 and 330 eV. The structures were scaled by 0.997 for PBEsol, 1.009 for RPBE and 0.992 for LDA, which brings the pure host to that functional's own volume. There is no spin–orbit coupling, and no vibration or temperature. Neighbours are listed out to 3.34 Å, or to 1.22 times the nearest one's distance if that is more.", "known_errors": "Boundaries of this sort haven't been checked against measurements. Cells half as long again moved 14 faults' energies by 1.2 mJ/m² (0.5%) on average, and at most by 9 (2.5%). A search with about three times the starts changed none of 19 boundaries drawn at random. A metal's expansion is an estimate, corrected by the finer mesh's stress and a guessed stiffness, and can differ by 0.05 Å from its relaxed structure's.", "fault_energy_mJ_per_m2": {"r2SCAN": 677, "PBEsol": 715, "RPBE": 649, "LDA": 726}, "agreement": "The methods agree on the sign. They span 77, or 11% of their mean size.", "at_the_fault_r2SCAN": {"energy_for_each_cell_of_the_plane_meV": 761.8, "area_of_that_cell_ang2": 18.03, "on_the_coarser_mesh_mJ_per_m2": 686, "expansion_along_the_normal_ang": 0.0, "nearest_inequivalent_atoms": [{"element": "Re", "height_ang": -5.16, "neighbours_ang": "3 Re at 2.735, 3 Re at 2.742, 2 Re at 2.759, 2 Re at 2.765, 2 Re at 2.773", "bader_charge_e": 0.0}, {"element": "Re", "height_ang": -4.63, "neighbours_ang": "1 Re at 2.692, 2 Re at 2.727, 1 Re at 2.734, 2 Re at 2.752, 4 Re at 2.759, 2 Re at 2.770", "bader_charge_e": 0.02}, {"element": "Re", "height_ang": -3.5, "neighbours_ang": "1 Re at 2.732, 6 Re at 2.758, 2 Re at 2.763, 3 Re at 2.772", "bader_charge_e": 0.01}, {"element": "Re", "height_ang": -2.99, "neighbours_ang": "2 Re at 2.668, 2 Re at 2.682, 3 Re at 2.735, 2 Re at 2.759, 2 Re at 2.770, 1 Re at 3.008", "bader_charge_e": -0.01}, {"element": "Re", "height_ang": -1.96, "neighbours_ang": "2 Re at 2.601, 2 Re at 2.668, 1 Re at 2.692, 4 Re at 2.757, 2 Re at 2.926, 1 Re at 2.937", "bader_charge_e": -0.01}, {"element": "Re", "height_ang": -1.36, "neighbours_ang": "4 Re at 2.683, 1 Re at 2.714, 4 Re at 2.761, 2 Re at 2.770, 1 Re at 2.937", "bader_charge_e": -0.01}, {"element": "Re", "height_ang": 0.0, "neighbours_ang": "4 Re at 2.601, 4 Re at 2.685, 1 Re at 2.694, 2 Re at 2.759", "bader_charge_e": -0.01}, {"element": "Re", "height_ang": 0.0, "neighbours_ang": "1 Re at 2.694, 2 Re at 2.759, 4 Re at 2.770, 4 Re at 2.926, 2 Re at 3.008", "bader_charge_e": 0.0}]}, "starts_on_the_coarser_mesh_r2SCAN": [{"start": "the ideal structure", "atoms": 44, "energy_mJ_per_m2": 686, "sideways_move_from_the_ideal_ang": 0.01, "ended": "as the one given"}, {"start": "the potential's lowest", "atoms": 44, "energy_mJ_per_m2": 688, "sideways_move_from_the_ideal_ang": 3.05}, {"start": "a shake of the best", "atoms": 44, "energy_mJ_per_m2": 686, "sideways_move_from_the_ideal_ang": 0.0}], "perfect_crystal_r2SCAN": {"space_group": "P6_3/mmc (194)", "unstrained_cell_to_which_the_indices_refer": {"a_ang": 2.759, "b_ang": 2.759, "c_ang": 4.461, "alpha": 90.0, "beta": 90.0, "gamma": 120.0}, "bulk_modulus_at_fixed_shape_and_sites_GPa": 387, "atoms": [{"element": "Re", "neighbours_ang": "6 Re at 2.741, 6 Re at 2.759", "bader_charge_e": 0.0}]}, "structure_r2SCAN": {"space_group": "Pmmn (59)", "cell_ang": [[2.759, 0.0, 0.0], [0.0, 6.537, 0.0], [0.0, 0.0, 35.862]], "atoms_ang": ["Re 0.000 5.870 0.566", "Re 0.000 2.016 1.105", "Re 1.379 4.123 2.188", "Re 1.379 0.268 2.732", "Re 0.000 2.372 3.824", "Re 0.000 5.055 4.348", "Re 1.379 0.623 5.478", "Re 1.379 3.306 5.995", "Re 0.000 5.345 7.024", "Re 0.000 1.683 7.625", "Re 1.379 6.359 8.982", "Re 1.379 3.665 8.982", "Re 0.000 1.683 10.339", "Re 0.000 5.345 10.940", "Re 1.379 3.306 11.969", "Re 1.379 0.623 12.486", "Re 0.000 5.055 13.616", "Re 0.000 2.372 14.139", "Re 1.379 0.268 15.231", "Re 1.379 4.123 15.775", "Re 0.000 2.016 16.859", "Re 0.000 5.870 17.397", "Re 1.379 3.759 18.497", "Re 1.379 1.076 19.036", "Re 0.000 5.506 20.119", "Re 0.000 2.824 20.663", "Re 1.379 0.720 21.755", "Re 1.379 4.574 22.279", "Re 0.000 2.468 23.409", "Re 0.000 6.322 23.926", "Re 1.379 4.283 24.955", "Re 1.379 1.408 25.556", "Re 0.000 5.964 26.913", "Re 0.000 3.269 26.913", "Re 1.379 1.408 28.270", "Re 1.379 4.283 28.870", "Re 0.000 6.322 29.900", "Re 0.000 2.468 30.417", "Re 1.379 4.574 31.547", "Re 1.379 0.720 32.070", "Re 0.000 2.824 33.162", "Re 0.000 5.506 33.706", "Re 1.379 1.076 34.789", "Re 1.379 3.759 35.328"]}, "run_times": ["r²SCAN relaxation of the perfect crystal, in the DFT code (2 atoms): 23 s on 8 vCPUs (AMD EPYC).", "a search of a boundary's structures on the learned potential PET-MAD (44 atoms): 128 s on 16 vCPUs (AMD EPYC).", "r²SCAN relaxation of a fault, with single points of it and of the perfect crystal, in the DFT code (44 atoms): 3,555 s on 16 vCPUs (AMD EPYC 9755).", "PBEsol search for the perfect crystal's volume, in the DFT code (2 atoms): 11 s on 8 vCPUs (AMD EPYC).", "PBEsol single points on r²SCAN's structures, in the DFT code (44 atoms): 229 s on 16 vCPUs (AMD EPYC).", "RPBE search for the perfect crystal's volume, in the DFT code (2 atoms): 14 s on 8 vCPUs (AMD EPYC).", "RPBE single points on r²SCAN's structures, in the DFT code (44 atoms): 812 s on 16 vCPUs (Intel Xeon).", "LDA search for the perfect crystal's volume, in the DFT code (2 atoms): 24 s on 8 vCPUs (Intel Xeon).", "LDA single points on r²SCAN's structures, in the DFT code (44 atoms): 416 s on 16 vCPUs (AMD EPYC 9755)."]}